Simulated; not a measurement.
{"formula": "Li2Mg3Ir2Al", "space_group": "P-4m2", "property": "orbital make-up of the electronic states", "method": {"name": "r²SCAN, with Löwdin's projections of the states", "program": "our DFT code", "known_error": "In our tests on 61 crystals, our DFT code and VASP agreed within 0.05 eV on a centre and 1 point on a share nine times in ten, but another choice of orbitals often changes a share by 10 to 60% of itself, and typically moves a centre by 0.1 eV, or by 0.3 for an early metal's d and 0.7 for a metal's p."}, "notes": ["Our DFT code projects the states on free atoms' orbitals, made orthogonal by Löwdin's method, and our own script averages over energy, so counts and shares are approximate.", "A shell's centre is the mean energy of the middle 80% of its filled states, over all its element's atoms, and its marks are the means around their 10% and 90% points. Its count includes its share of the bonds, so a formally empty shell has one too.", "Energies are from the Fermi level, and states are counted down to −12 eV, or −17 for Al 3p. A shell may have gaps between its marks, so its centre is a mean and needn't be a level. Weight in a distant band can pull a mark far out, and the centre too.", "Densities of states are of both spins, and are converged to about 5%, except beside narrow peaks and in dips. Those at the Fermi level are averaged over about 0.1 eV, so beside a steep edge they take in its tail.", "These states are calculated without spin–orbit coupling, which would split Ir 5d."], "caution": "Some of these results are doubtful; see the notes after them.", "values": {"filled_shells": {"Ir 5d": {"electrons_per_atom": 8.7, "centre_eV": -2.38, "lower_mark_eV": -3.6, "upper_mark_eV": -1.4}, "Al 3p": {"electrons_per_atom": 2.6, "centre_eV": -3.28, "lower_mark_eV": -5.7, "upper_mark_eV": -0.7}}, "states_at_the_fermi_level_per_eV_per_atom": 0.29, "mean_states_per_eV_per_atom_in_ranges_from_the_fermi_level": {"−1.5 to 0 eV": 0.33, "−0.3 to 0 eV": 0.29, "0 to 0.3 eV": 0.3, "0 to 1.5 eV": 0.33}, "shares_at_the_fermi_level_percent": {"Ir 5d": 31, "Al 3p": 20, "the rest": 50}, "states_at_the_fermi_level_per_eV_per_atom_of_its_element": {"Ir 5d": 0.35, "Al 3p": 0.45}}, "structure": {"cell": {"a": 4.396, "c": 6.242}, "sites": [["Li", "2g", 0, 0.5, 0.2581], ["Mg", "1a", 0, 0, 0], ["Mg", "1b", 0.5, 0.5, 0], ["Mg", "1c", 0.5, 0.5, 0.5], ["Ir", "2g", 0, 0.5, 0.7321], ["Al", "1d", 0, 0, 0.5]], "relaxed_in": "r²SCAN", "starting_structure": "a guess, made by putting other elements into another crystal's structure, and relaxing or resizing it with learned potentials"}, "ground_state": {"method": "r²SCAN", "program": "our DFT code", "energy_above_hull_meV_per_atom": 2, "magnetic_order": "none"}, "notes_on_the_results": {"notes": ["Within 1.5 eV of the Fermi level the density of states, per eV and atom and averaged over about 0.1 eV, is highest (0.61) at the lower end of that range. Within 1.5 eV of the Fermi level it is lowest (0.27) at −0.90 eV.", "The rest of the states lies in shells that aren't named, such as most elements' outer s, or in no orbital, as between the atoms. At the Fermi level it is so large that the named shells are a poor description. Most metals' empty p shells aren't projected on, so their neighbours' counts and shares take in part of that weight."]}, "run_times": {"this_property": ["Our DFT code, r²SCAN single point with density of states (8 atoms, 384 k-points, 2,475-point k-mesh for the density of states): 9 s on 16 vCPUs (AMD EPYC)."]}}